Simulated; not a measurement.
{"film": "amorphous In–Ga oxide (In:Ga = 1:5)", "defect": "an oxygen vacancy", "series": "Oxygen vacancies in amorphous In–Ga oxide (In:Ga = 1:5), from site to site", "method": "Plane-wave PAW DFT in our DFT code, at the one k-point (¼, ¼, ¼) and at the film's own fixed lattice. r²SCAN found the structures, with the middle of a smooth cutoff at 330 eV in the searches and then at 540 eV. HSE06, DD-PBE0 and HISS are single points at those structures, at 510 eV. DD-PBE0 has 1/ε∞ = 0.298 of exact exchange, by the film's calculated ε∞, and HISS is a double range-separated hybrid. An even number of electrons was relaxed without spin, and then tested for a lower magnetic state in r²SCAN, but in the hybrids only at saddles with a narrow gap. \"HSE06, relaxed\" is no single point, but has each structure converged again in HSE06. At each charge DFT relaxed starting structures about the site, and for a full shell that stayed there a learned potential proposed more. The lowest form at the site was taken, which needn't be the lowest in the cell. Where hops were searched, it then settled, step by step, into any lower minimum that it reaches with its electrons kept, either over less than 0.2 eV or, if that minimum is no hop away, by a way no higher than its lowest hop. Values are for the settled form unless they say otherwise. A vacancy lies at that O site of the perfect film which is left over when all O are matched to those by the least movement, so it can move while trapped electrons stay on some of the same metals. An ionised one often settles at another site, and its main level then includes that move. Annealing, which wasn't done, would let an ionised one find lower sites and the glass close up further about it, and so raise its levels. A hop moves an O or H by over 1.5 Å to another site, or changes what an H is bonded to. It keeps any trapped electrons at every minimum and saddle on its way, and in r²SCAN has a barrier back of at least 0.15 eV. Its barrier is r²SCAN's highest saddle over the start, with no zero-point energy or correction for images. Where it has several, those within 0.1 eV of that one were tested too, and some lower ones, as where its prefactor is large. Its rate adds the waiting time over any of them that lengthens the wait by a quarter or more in some method. An untested one may still be the slowest. A rate is along that one way, and counts no time in any minimum but the start. A hop's end may fall further. A single hop may be undone, so these aren't the activation energies of diffusion. Climbing-image nudged elastic bands (NEBs) ran towards the likeliest neighbouring minima. A saddle was sought at each hump, and any that converged was relaxed down both sides, until saddles, or NEBs with no hump, joined the two ends, or a few rounds had run. The lowest hops found are given, with each sort of end in turn. Rates are from harmonic transition-state theory with quantum modes and no thermal expansion, times Skodje and Truhlar's tunnelling factor for a parabolic barrier. A prefactor is one saddle's rate divided by exp(−barrier/kT), so it includes the zero-point energy, which the barrier leaves out. Every method's rate has r²SCAN's prefactor, in which any other mode within 15 cm⁻¹ of zero counts as 15. The modes are the whole cell's, at the lower cutoff. Structures and charges are r²SCAN's. In, Ga and Zn count as bonded to O within 2.65, 2.35 and 2.5 Å, and to H within 2.45, 2.2 and 2.25. A bond to O is broken or made if it passes that by 0.15 Å on both sides. Coordinates are in Å from the O, the vacant site, the H or the middle of two H.", "film's_making": "The film is modelled by 8 cubic, periodic and stoichiometric cells of 180 atoms, with no surface and no hydrogen of their own. A learned potential cooled each from a melt, at 10 K/ps from 1,900 to 700 K, at no pressure. r²SCAN relaxed the cells to zero pressure, though a cube keeps a shear stress of about 1 GPa, and aged them: it put a vacancy (neutral, and +2) or a proton at each O, or a hydride beside each metal atom, relaxed, undid that and relaxed again, and kept any form that was over 0.04 eV lower with no O–O or metal–metal bond. A wider search can still find lower ones. A sputtered or ALD film isn't made so, and its structure may differ.", "known_errors": "At 34 sites r²SCAN's search was repeated with twice the effort and another seed. Of their 50 lowest barriers, 37 stayed within 0.05 eV. The rest moved by a median of 24%, and three several-fold, mostly as the defect began in another form. At the full cutoff and with opposite finite differences, 12 hops' r²SCAN prefactors moved by 0.08 of a decade (root mean square; 20%), but the harmonic approximation itself wasn't tested. Converged again in cells eight times as large, in r²SCAN at the lower cutoff, 61 barriers moved by 0.10 eV (root mean square; 12% of their mean), and most where the defect rearranges the film widely. Nine more had saddles whose filled level lay over r²SCAN's conduction edge or within 0.3 eV of it, and at least four of those ionised. Even with their electrons kept at the defect, the nine fell by 25% on average (17% in HSE06 at those structures), and two by over 75%. At the same structures, 31 r²SCAN barriers differed in VASP by 0.05 eV (root mean square; 6%). Against the RPA at the same structures, 36 barriers of defects with H were on average 12% lower in r²SCAN, and 7 to 8% in HSE06 and DD-PBE0, while HISS's scattered by 12%. For 24 of bare vacancies, the root mean square difference was 5% in HSE06 and DD-PBE0, 10% in r²SCAN and 14% in HISS. ", "lab_check": "We found no measured barrier or rate that is known to be this defect's, so these values are unchecked. Models of films' anneals and transistors' drift that were built on like calculations have missed their tests against measurements.", "cell": {"atoms": "In12 Ga60 O108", "side_Å": 12.97, "film's_density_g/cm³": 5.5}, "site": "cell 1, site 151 (Ga3), an O that was chosen at random, apart from its cell's others", "charges": [{"charge": "+2", "start": {"vacant_O_site_in_the_perfect_film": {"its_metals_(and_how_many_O_each_has)": "Ga at 1.90 Å (5 O), Ga at 1.91 Å (5 O), Ga at 1.97 Å (5 O)", "Bader_charge_e": -1.33, "electron's_potential_energy_over_the_mean_at_O_eV": 0.24}}, "search": "12 relaxations at neighbouring places, 16 NEBs and 15 saddles", "hops": [{"hop": "the vacancy moves", "saddles_on_the_way": 3, "film's_change": {"furthest_move": "O by 2.72 Å", "move_over_0.5_Å": "5 O and 3 Ga", "bonds_broken": "1 In–O and 5 Ga–O", "bonds_made": "6 Ga–O"}, "saddle": {"its_unstable_mode_moves_most": "O", "moving_O's_metals": "Ga at 1.79 Å (4 O), In at 2.08 Å (5 O)", "atoms_within_3.5_Å_of_the_moving_O_xyz": "O 0.00 0.00 0.00; Ga -1.78 0.19 0.17; In 1.34 -1.57 0.28; O -1.94 -1.30 1.38; O 2.29 -0.74 -1.35; O -1.18 2.19 -1.34; O 0.93 -1.37 2.33; O -0.57 -0.32 -2.93; O -2.37 1.66 1.15; Ga -0.80 -1.04 2.85; Ga 1.33 2.40 1.51; O -2.75 -0.21 -1.51; Ga 1.25 0.11 -2.90; O 1.71 1.80 -2.23; Ga -1.27 -1.97 -2.37; O 2.80 1.65 0.85; O 0.35 3.36 0.25; Ga 0.46 2.99 -1.61; Ga -1.91 1.13 -2.66", "imaginary_wavenumber_cm⁻¹": 74}, "end": {"metals_about_the_emptied_site": "InGa3"}, "end_over_the_start_eV": {"r²SCAN": 0.01, "HSE06": -0.05, "DD-PBE0": -0.1, "HISS": -0.23, "HSE06, relaxed": -0.04}, "barrier_eV": {"r²SCAN": 1.03, "HSE06": 1.06, "DD-PBE0": 1.03, "HISS": 0.92, "HSE06, relaxed": 1.07}, "barrier's_range_across_methods": {"eV": 0.15, "percent_of_their_mean": 15}, "zero-point_change_eV": 0.02, "rates": {"100 °C": {"prefactor_THz": 0.7, "log10_of_the_rate_per_second": {"r²SCAN": -2.1, "HSE06": -2.5, "DD-PBE0": -2.1, "HISS": -0.6, "HSE06, relaxed": -2.6}, "range_in_decades": 2.0}, "250 °C": {"prefactor_THz": 0.84, "log10_of_the_rate_per_second": {"r²SCAN": 2.0, "HSE06": 1.7, "DD-PBE0": 2.0, "HISS": 3.1, "HSE06, relaxed": 1.6}, "range_in_decades": 1.5}, "400 °C": {"prefactor_THz": 0.91, "log10_of_the_rate_per_second": {"r²SCAN": 4.2, "HSE06": 4.0, "DD-PBE0": 4.2, "HISS": 5.1, "HSE06, relaxed": 3.9}, "range_in_decades": 1.1}}}, {"hop": "the vacancy moves", "saddles_on_the_way": 1, "film's_change": {"furthest_move": "O by 2.49 Å", "move_over_0.5_Å": "3 O and 4 Ga", "bonds_broken": "4 Ga–O", "bonds_made": "1 In–O and 6 Ga–O"}, "saddle": {"its_unstable_mode_moves_most": "Ga", "moving_O's_metals": "Ga at 1.88 Å (5 O), Ga at 2.04 Å (5 O), Ga at 2.12 Å (5 O)", "atoms_within_3.5_Å_of_the_moving_O_xyz": "O 0.00 0.00 0.00; Ga -0.75 -0.93 -1.46; Ga 1.68 1.13 0.24; Ga -0.22 -1.69 1.27; Ga -0.86 2.24 -0.71; O 0.81 1.62 1.85; O -1.31 -2.25 -0.18; O 0.92 2.28 -1.15; O -0.58 0.63 -2.63; O -1.21 -0.62 2.52; O 1.53 -2.32 0.83; O 0.46 -2.10 -2.24; Ga -0.46 1.03 3.07; O 3.26 0.63 -0.51", "imaginary_wavenumber_cm⁻¹": 106}, "end": {"metals_about_the_emptied_site": "Ga3"}, "end_over_the_start_eV": {"r²SCAN": 0.64, "HSE06": 0.66, "DD-PBE0": 0.65, "HISS": 0.68, "HSE06, relaxed": 0.66}, "barrier_eV": {"r²SCAN": 1.55, "HSE06": 1.64, "DD-PBE0": 1.68, "HISS": 1.83, "HSE06, relaxed": 1.65}, "barrier's_range_across_methods": {"eV": 0.27, "percent_of_their_mean": 16}, "zero-point_change_eV": -0.04, "rates": {"100 °C": {"prefactor_THz": 15.0, "log10_of_the_rate_per_second": {"r²SCAN": -7.8, "HSE06": -9.0, "DD-PBE0": -9.6, "HISS": -11.5, "HSE06, relaxed": -9.1}, "range_in_decades": 3.7}, "250 °C": {"prefactor_THz": 13.0, "log10_of_the_rate_per_second": {"r²SCAN": -1.9, "HSE06": -2.7, "DD-PBE0": -3.1, "HISS": -4.5, "HSE06, relaxed": -2.7}, "range_in_decades": 2.6}, "400 °C": {"prefactor_THz": 13.0, "log10_of_the_rate_per_second": {"r²SCAN": 1.5, "HSE06": 0.8, "DD-PBE0": 0.5, "HISS": -0.6, "HSE06, relaxed": 0.8}, "range_in_decades": 2.0}}}, {"hop": "the vacancy moves", "saddles_on_the_way": 1, "film's_change": {"furthest_move": "O by 2.88 Å", "move_over_0.5_Å": "4 O and 1 Ga", "bonds_broken": "1 In–O and 3 Ga–O", "bonds_made": "1 In–O and 4 Ga–O"}, "saddle": {"its_unstable_mode_moves_most": "O", "moving_O's_metals": "Ga at 1.76 Å (4 O), In at 2.24 Å (6 O)", "atoms_within_3.5_Å_of_the_moving_O_xyz": "O 0.00 0.00 0.00; Ga 0.04 1.60 0.72; In 0.30 -2.18 -0.42; O -1.31 -1.60 -1.78; Ga -2.61 -0.41 -0.94; O -0.21 -2.34 1.57; O 1.36 -1.50 -2.03; O -0.88 2.67 -0.65; O -1.08 2.11 2.12; O 0.51 0.93 -3.00; In 2.38 0.46 -2.12; Ga -1.88 -1.71 2.00; O -2.19 1.01 -2.25; Ga -0.11 -0.86 -3.18; Ga -0.74 2.18 -2.45; O -2.81 -1.87 0.38; O 1.31 2.89 1.32; O 2.61 0.80 2.12", "imaginary_wavenumber_cm⁻¹": 135}, "end": {"metals_about_the_emptied_site": "InGa2"}, "end_over_the_start_eV": {"r²SCAN": 0.64, "HSE06": 0.65, "DD-PBE0": 0.64, "HISS": 0.64, "HSE06, relaxed": 0.65}, "barrier_eV": {"r²SCAN": 1.56, "HSE06": 1.63, "DD-PBE0": 1.66, "HISS": 1.7, "HSE06, relaxed": 1.63}, "barrier's_range_across_methods": {"eV": 0.14, "percent_of_their_mean": 9}, "zero-point_change_eV": -0.01, "rates": {"100 °C": {"prefactor_THz": 3.5, "log10_of_the_rate_per_second": {"r²SCAN": -8.5, "HSE06": -9.5, "DD-PBE0": -9.8, "HISS": -10.4, "HSE06, relaxed": -9.5}, "range_in_decades": 1.9}, "250 °C": {"prefactor_THz": 3.6, "log10_of_the_rate_per_second": {"r²SCAN": -2.5, "HSE06": -3.2, "DD-PBE0": -3.4, "HISS": -3.8, "HSE06, relaxed": -3.2}, "range_in_decades": 1.4}, "400 °C": {"prefactor_THz": 3.6, "log10_of_the_rate_per_second": {"r²SCAN": 0.9, "HSE06": 0.3, "DD-PBE0": 0.2, "HISS": -0.2, "HSE06, relaxed": 0.4}, "range_in_decades": 1.1}}}]}, {"charge": "0", "start": {"vacant_O_site_in_the_perfect_film": {"its_metals_(and_how_many_O_each_has)": "Ga at 1.90 Å (5 O), Ga at 1.91 Å (5 O), Ga at 1.97 Å (5 O)", "Bader_charge_e": -1.33, "electron's_potential_energy_over_the_mean_at_O_eV": 0.24}, "trapped_electrons": {"of_the_highest_filled_level": "Ga with 3 O has 21% (and gains 0.68 e), Ga with 4 O has 19% (and gains 0.58 e)", "closest_of_those_metals": "Ga–Ga at 2.56 Å, against 3.33 in the perfect film"}}, "search": "13 relaxations at neighbouring places, 15 NEBs and 21 saddles", "ionising": "It can give electrons to the conduction band. In r²SCAN the lowest such way found has its top 0.46 eV over the start. That is only an upper bound, and has no rate, since the band lies well over its true edge at this k-point.", "hops": "None with a converged saddle and its electrons trapped all the way was found within about 3.5 eV, which doesn't show that there is none."}], "note_on_the_runs": "A run of rough relaxations has up to four, with the time of all and the steps of the longest.", "run_times": ["rough r²SCAN relaxations of a search, in our DFT code, 7 runs (179 atoms): 95 to 2,159 s each on 4 vCPUs (AMD EPYC, Intel Xeon).", "rough r²SCAN bands, with their saddles and descents, in our DFT code, 22 runs (179 atoms): 132 to 2,336 s each on 8 vCPUs (AMD EPYC, Intel Xeon).", "rough r²SCAN bands, with their saddles and descents, in our DFT code, 9 runs (179 atoms): 377 to 3,199 s each on 4 vCPUs (AMD EPYC, Intel Xeon).", "r²SCAN saddle search and single point, in our DFT code, 4 runs (179 atoms): 391 to 1,187 s each on 8 vCPUs (Intel Xeon).", "single points in HSE06, DD-PBE0, HISS, with the search for lower states, in our DFT code, 6 runs (179 atoms): 40 to 66 s each on one H100.", "HSE06 saddle search and single point, in our DFT code, 3 runs (179 atoms): 30 to 32 s each on one H100.", "r²SCAN relaxation and single point, in our DFT code, 3 runs (179 atoms): 183 to 401 s each on 8 vCPUs (AMD EPYC, Intel Xeon).", "HSE06 relaxation and single point, in our DFT code, 3 runs (179 atoms): 22 to 32 s each on one H100.", "the whole cell's rough r²SCAN force constants, by finite differences, in our DFT code, 4 runs (179 atoms): 190 to 219 s each on one H100."]}